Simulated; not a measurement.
{"formula": "Sr2Pt7O18", "space_group": "P-1", "property": "orbital make-up of the electronic states", "method": {"name": "r²SCAN, with Löwdin's projections of the states", "program": "our DFT code", "known_error": "In our tests on 61 crystals, our DFT code and VASP agreed within 0.05 eV on a centre and 1 point on a share nine times in ten, but another choice of orbitals often changes a share by 10 to 60% of itself, and typically moves a centre by 0.1 eV, or by 0.3 for an early metal's d and 0.7 for a metal's p."}, "notes": ["Our DFT code projects the states on free atoms' orbitals, made orthogonal by Löwdin's method, and our own script averages over energy, so counts and shares are approximate.", "A shell's centre is the mean energy of the middle 80% of its filled states, over all its element's atoms, and its marks are the means around their 10% and 90% points. Its count includes its share of the bonds, so a formally empty shell has one too.", "What a shell has below the lowest energy that is counted, as in the 2s bands of N, O and F, is left out, so its count can be short.", "Energies are from the Fermi level, and states are counted down to −12 eV. A shell may have gaps between its marks, so its centre is a mean and needn't be a level. Weight in a distant band can pull a mark far out, and the centre too.", "Densities of states are of both spins, and are converged to about 5%, except beside narrow peaks and in dips. Those at the Fermi level are averaged over about 0.1 eV, so beside a steep edge they take in its tail.", "The rest of the states lies in shells that aren't named, such as most elements' outer s, or in no orbital, as between the atoms. Most metals' empty p shells aren't projected on, so their neighbours' counts and shares take in part of that weight.", "The empty d shell of Sr is projected on for the shares, and not for the counts.", "The d shell of Sr is wide enough to take in part of the neighbours' states, so its weight at the Fermi level can be too high.", "These states are calculated without spin–orbit coupling, which would split Pt 5d.", "The remaining notes are on the crystal's structure and ground state.", "Without a U, r²SCAN can turn an insulating oxide or halide with moments into a metal.", "r²SCAN can give a metal moments that are too large, or that the real one lacks, and can choose the wrong order."], "caution": "The crystal's structure or ground state is in some doubt; see the notes after the results.", "structure": {"cell": {"a": 6.687, "b": 7.058, "c": 7.437, "alpha": 92.02, "beta": 96.83, "gamma": 114.25}, "sites": [["Sr", "2i", 0.3195, 0.6908, 0.1138], ["Pt", "1a", 0, 0, 0], ["Pt", "2i", 0.1764, 0.3808, 0.7002], ["Pt", "2i", 0.1939, 0.8755, 0.683], ["Pt", "2i", 0.3987, 0.2857, 0.3855], ["O", "2i", 0.0771, 0.2828, 0.9318], ["O", "2i", 0.0892, 0.6008, 0.7824], ["O", "2i", 0.0916, 0.104, 0.2645], ["O", "2i", 0.1215, 0.7765, 0.426], ["O", "2i", 0.2831, 1.0013, 0.9386], ["O", "2i", 0.3057, 0.1782, 0.6253], ["O", "2i", 0.3065, 0.5109, 0.4765], ["O", "2i", 0.4829, 0.5599, 0.8236], ["O", "2i", 0.496, 0.0716, 0.3201]], "relaxed_in": "r²SCAN", "starting_structure": "a guess, made by putting other elements into another crystal's structure, and relaxing or resizing it with learned potentials"}, "values": {"filled_shells": {"Pt 5d": {"electrons_per_atom": 7.5, "centre_eV": -4.42, "lower_mark_eV": -7.7, "upper_mark_eV": -1.0}, "O 2p": {"electrons_per_atom": 4.8, "centre_eV": -3.92, "lower_mark_eV": -7.4, "upper_mark_eV": -1.0}}, "states_at_the_fermi_level_per_eV_per_atom": 0.18, "mean_states_per_eV_per_atom_in_ranges_from_the_fermi_level": {"−1.5 to 0 eV": 0.62, "−0.3 to 0 eV": 0.32, "0 to 0.3 eV": 0.24, "0 to 1.5 eV": 0.1}, "shares_at_the_fermi_level_percent": {"O 2p": 59, "Pt 5d": 37, "Sr 4d": 1, "the rest": 3}, "states_at_the_fermi_level_per_eV_per_atom_of_its_element": {"Sr 4d": 0.029, "Pt 5d": 0.25, "O 2p": 0.15}}, "ground_state": {"method": "r²SCAN", "program": "our DFT code", "energy_above_hull_meV_per_atom": 0, "magnetic_order": "ferromagnetic", "kind_of_order_is_decided_in_this_method": false}, "notes_on_the_results": {"notes": ["Within 1.5 eV of the Fermi level the density of states, per eV and atom and averaged over about 0.1 eV, is highest (0.85) at the lower end of that range. Unaveraged, it is under 0.002, as in a gap or a very light band, from about +0.68 to +1.38 eV.", "The remaining notes are on the crystal's structure and ground state.", "The magnetic order is undecided, since the lowest states are too close to rank with confidence.", "Spin–orbit coupling takes the ground state's density of states at the Fermi level from 0.18 to 0.26 per eV per atom."]}, "run_times": {"this_property": ["Our DFT code, r²SCAN single point with density of states, 2 runs (27 atoms, 180 k-points, 990-point k-mesh for the density of states, spin-polarised): 5.9 to 6.3 min each on 16 vCPUs (AMD EPYC).", "Of these, the runs added for the analysis of the shells (methods run: r²SCAN) used 95 vCPU-minutes.", "Of these, the runs added for the analysis of the Fermi level (methods run: r²SCAN) used 1.7 vCPU-hours.", "A calculation may also rest on runs that weren't added for it."]}}